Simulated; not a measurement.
{"formula": "SrIrB", "space_group": "Cmce", "property": "plasma frequency and Fermi velocity", "method": {"name": "r²SCAN", "program": "The DFT code and BoltzTraP2 26.3.1", "known_error": "In our tests on 28 metals, its plasma frequencies missed the measured ones by 13% in the median and were mostly too high, most of all in the magnets Fe and FeSn, at 1.7 and 2.6 times the measured."}, "notes": ["BoltzTraP2 interpolated the bands from 7581 irreducible k-points. The sums over the Fermi surface are at 300 K, without spin–orbit coupling. The plasma frequency is Drude's, unscreened. All electrons are taken to have one mean free path λ, which isn't calculated. Correlations that make electrons heavier are left out."], "structure": {"cell": {"a": 9.496, "b": 7.079, "c": 7.041}, "sites": [["Sr", "8d", 0.1886, 0, 0], ["Ir", "8f", 0, 0.1384, 0.3632], ["B", "8f", 0, 0.1547, 0.6575]], "relaxed_in": "r²SCAN", "starting_structure": "a guess, made by putting other elements into another crystal's structure, and relaxing or resizing it with learned potentials"}, "values": {"plasma_frequency_eV": 2.5, "rms_fermi_velocity_1e5_m_per_s": 4.17, "resistivity_times_mean_free_path_1e-16_ohm_m2": 36.9, "lowest_plasma_frequency_eV": 1.29, "highest_plasma_frequency_eV": 2.94, "resistivity_times_mean_free_path_along_best_axis_1e-16_ohm_m2": 27.9, "resistivity_times_mean_free_path_along_worst_axis_1e-16_ohm_m2": 99.3}, "ground_state": {"method": "r²SCAN", "program": "dft", "energy_above_hull_meV_per_atom": 14, "magnetic_order": "none"}, "notes_on_the_results": {"notes": ["The plasma frequency is 2.94 eV along b, 2.92 along c and 1.29 along a, with a root mean square of 2.50. On their own k-mesh, these sums have 0.27 states per eV and atom at the Fermi level.", "The resistivity times λ is 27.9 × 10⁻¹⁶ Ω m² along b, 28.3 along c and 99.3 along a, with a harmonic mean of 36.9."]}, "run_times": {"this_property": ["r²SCAN single point with band energies, 17 runs (12 atoms, 192 k-points): from 10 s (bands at 60 k-points) to 48 s (bands at 1,263 k-points) on 16 vCPUs (AMD EPYC), summing to 8.0 min.", "BoltzTraP2, band interpolation and Boltzmann transport, 5 runs (12 atoms, 5 bands): from 2 s (60 irreducible k-points) to 41 s (2,738 irreducible k-points) on 4 vCPUs (AMD EPYC), summing to 58 s.", "BoltzTraP2, band interpolation and Boltzmann transport (12 atoms, 5 bands, 7,581 irreducible k-points): 2.9 min on 32 vCPUs (AMD EPYC).", "Together these used 3.7 vCPU-hours."]}}